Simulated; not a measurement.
{"formula": "Y7RuBr12", "space_group": "R-3", "property": "Bader charges", "method": {"name": "r²SCAN+rVV10, with Bader's analysis of the density", "program": "our DFT code", "known_error": "In our tests on over 100 crystals, our DFT code's and VASP's mean charges of an element differed by 0.01 e in the median, and by about 0.3 e at most, in perchlorates, where our DFT code's match a calculation with all the electrons."}, "notes": ["Sites are numbered by element in the order of the structure's list, and are given only where an element's atoms differ by 0.05 e or more.", "A Bader charge is not an oxidation state: in a salt it's usually smaller, and in an alloy it also counts how the atoms share the space.", "Our own script averages the atoms' charges, and gives any maximum of the density on a bond between two like atoms of a non-metal or metalloid to those atoms.", "Electrons between the atoms, as in an electride, count as an atom's unless the density has a maximum there.", "The remaining notes are on the crystal's structure and ground state.", "Without a U, r²SCAN+rVV10 can turn an insulating oxide or halide with moments into a metal.", "r²SCAN+rVV10 can give a metal moments that are too large, or that the real one lacks, and can choose the wrong order."], "structure": {"cell": {"a": 14.578, "c": 9.916}, "sites": [["Y", "3a", 0, 0, 0], ["Y", "18f", 0.0453, 0.1661, 0.3467], ["Ru", "3b", 0, 0, 0.5], ["Br", "18f", 0.0205, 0.5882, 0.1604], ["Br", "18f", 0.0505, 0.183, 0.8459]], "relaxed_in": "r²SCAN+rVV10", "starting_structure": "a guess, made by putting other elements into another crystal's structure, and relaxing or resizing it with learned potentials"}, "values": {"mean_charges_e": {"Y": 1.77, "Ru": -3.11, "Br": -0.77}, "charges_of_unlike_sites_e": {"Y1": 1.95, "Y2": 1.73}, "mean_basin_volumes_Å3": {"Y": 16.3, "Ru": 37.1, "Br": 37.8}}, "ground_state": {"method": "r²SCAN+rVV10", "program": "our DFT code", "energy_above_hull_meV_per_atom": 13, "magnetic_order": "ferromagnetic"}, "run_times": {"this_property": ["Our DFT code, r²SCAN+rVV10 single point with Bader charges (20 atoms, 162 k-points, spin-polarised): 2.5 min on 16 vCPUs (Intel Xeon)."]}}